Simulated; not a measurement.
{"series": "Light impurities in Mo₃Si, at Mo vacancies", "what_changes": "the guest", "about": "These values are gathered from the members' own records, and the series may have further members that aren't given here. A pair of members is compared in the methods that have both. The methods disagree on it if two put it in opposite orders, each by more than any stated margin, and it's otherwise too close to tell if one is within that margin. Signs are counted likewise. A percentage is null where the mean size is within the margin. Agreement between methods doesn't show that they're right.", "quantities": [{"quantity": "the static solution energy from the guest's element, with the removed atom going to its own pure element, in eV", "methods_and_checks": ["Calculated in VASP, in an ideal crystal, at r²SCAN's structures, which began from learned potentials' searches. The other methods are single points. We found no sound measurement for this sort of guest and host, so these values are unchecked."], "members": [{"member": "H", "note": "The guest's element is taken as H₂ gas.", "r²SCAN": 2.23, "r²SCAN+rVV10": 2.3, "PBEsol": 2.17, "RPBE": 2.19}, {"member": "He", "note": "The guest's element is taken as He gas.", "r²SCAN": 3.67, "r²SCAN+rVV10": 3.73, "PBEsol": 3.67, "RPBE": 3.63}, {"member": "B", "note": "The guest's element is taken as α-rhombohedral B.", "r²SCAN": 2.36, "r²SCAN+rVV10": 2.38, "PBEsol": 2.26, "RPBE": 2.15}, {"member": "C", "note": "The guest's element is taken as diamond, which is not its standard state.", "r²SCAN": 3.59, "r²SCAN+rVV10": 3.62, "PBEsol": 3.5, "RPBE": 3.31}, {"member": "N", "note": "The guest's element is taken as N₂ gas.", "r²SCAN": 2.84, "r²SCAN+rVV10": 2.78, "PBEsol": 2.69, "RPBE": 3.03}, {"member": "O", "note": "The guest's element is taken as O₂ gas.", "r²SCAN": 0.71, "r²SCAN+rVV10": 0.68, "PBEsol": 0.77, "RPBE": 1.01}, {"member": "F", "note": "The guest's element is taken as F₂ gas.", "r²SCAN": 0.88, "r²SCAN+rVV10": 0.87, "PBEsol": 1.1, "RPBE": 1.22}, {"member": "P", "note": "The guest's element is taken as P₂ gas, which is not its standard state.", "r²SCAN": 0.43, "r²SCAN+rVV10": 0.24, "PBEsol": -0.04, "RPBE": 0.55}, {"member": "S", "note": "The guest's element is taken as S₂ gas, which is not its standard state.", "r²SCAN": 1.56, "r²SCAN+rVV10": 1.37, "PBEsol": 0.97, "RPBE": 1.61}, {"member": "Cl", "note": "The guest's element is taken as Cl₂ gas.", "r²SCAN": 4.05, "r²SCAN+rVV10": 3.89, "PBEsol": 3.61, "RPBE": 4.14}, {"member": "Ar", "note": "The guest's element is taken as Ar gas. Its own record lists a doubt.", "r²SCAN": 9.1, "r²SCAN+rVV10": 8.98, "PBEsol": 8.52, "RPBE": 9.02}, {"member": "Br", "note": "The guest's element is taken as Br₂ gas, which is not its standard state. Its own record lists a doubt.", "r²SCAN": 5.05, "r²SCAN+rVV10": 4.87, "PBEsol": 4.41, "RPBE": 5.01}, {"member": "I", "note": "The guest's element is taken as I₂ gas, which is not its standard state. In the lowest interstitial at least one of the host's atoms has left its own site, which may take a high barrier. The values assume that such an atom stays near, though it may go off altogether and leave the guest with a vacancy. That vacancy isn't a plain one: with the guest a host atom takes another element's site. Its own record lists a doubt.", "r²SCAN": 5.95, "r²SCAN+rVV10": 5.7, "PBEsol": 5.21, "RPBE": 5.88}], "agreement": {"margin": 0.03, "all methods": {"on_each_member's_sign": {"agree": 12, "disagree": 1}, "on_each_pair's_order": {"agree": 75, "disagree": 3}}, "r²SCAN+rVV10 against r²SCAN": {"on_each_member's_sign": {"agree": 13, "disagree": 0}, "on_each_pair's_order": {"agree": 78, "disagree": 0}, "mean_difference": -0.0777, "mean_absolute_difference_as_percent_of_the_mean_size": 3.2, "mean_absolute_difference_in_changes_between_members_as_percent_of_their_mean_size": 4.7}, "PBEsol against r²SCAN": {"on_each_member's_sign": {"agree": 12, "disagree": 1}, "on_each_pair's_order": {"agree": 76, "disagree": 2}, "mean_difference": -0.275, "mean_absolute_difference_as_percent_of_the_mean_size": 9.8, "mean_absolute_difference_in_changes_between_members_as_percent_of_their_mean_size": 13.4}, "RPBE against r²SCAN": {"on_each_member's_sign": {"agree": 13, "disagree": 0}, "on_each_pair's_order": {"agree": 77, "disagree": 1}, "mean_difference": 0.0254, "mean_absolute_difference_as_percent_of_the_mean_size": 4.4, "mean_absolute_difference_in_changes_between_members_as_percent_of_their_mean_size": 7.8}}}, {"quantity": "the static binding energy of an interstitial guest to the vacancy, positive where they attract, in eV", "methods_and_checks": ["Calculated in VASP, in an ideal crystal, at r²SCAN's structures, which began from learned potentials' searches. The other methods are single points. We found no sound measurement for this sort of guest and host, so these values are unchecked."], "members": [{"member": "H", "r²SCAN": 1.04, "r²SCAN+rVV10": 1.06, "PBEsol": 1.05, "RPBE": 0.98}, {"member": "He", "r²SCAN": 4.19, "r²SCAN+rVV10": 4.24, "PBEsol": 4.08, "RPBE": 4.04}, {"member": "B", "r²SCAN": 3.33, "r²SCAN+rVV10": 3.46, "PBEsol": 3.5, "RPBE": 3.07}, {"member": "C", "r²SCAN": 2.25, "r²SCAN+rVV10": 2.37, "PBEsol": 2.44, "RPBE": 2.11}, {"member": "N", "r²SCAN": 1.76, "r²SCAN+rVV10": 1.83, "PBEsol": 1.81, "RPBE": 1.64}, {"member": "O", "r²SCAN": 2.12, "r²SCAN+rVV10": 2.18, "PBEsol": 2.13, "RPBE": 2.02}, {"member": "F", "r²SCAN": 3.32, "r²SCAN+rVV10": 3.39, "PBEsol": 3.4, "RPBE": 3.24}, {"member": "P", "r²SCAN": 6.27, "r²SCAN+rVV10": 6.46, "PBEsol": 6.48, "RPBE": 5.86}, {"member": "S", "r²SCAN": 5.74, "r²SCAN+rVV10": 5.92, "PBEsol": 5.99, "RPBE": 5.4}, {"member": "Cl", "r²SCAN": 5.83, "r²SCAN+rVV10": 5.97, "PBEsol": 5.91, "RPBE": 5.48}, {"member": "Ar", "note": "Its own record lists a doubt.", "r²SCAN": 6.99, "r²SCAN+rVV10": 7.13, "PBEsol": 6.89, "RPBE": 6.6}, {"member": "Br", "note": "Its own record lists a doubt.", "r²SCAN": 7.27, "r²SCAN+rVV10": 7.45, "PBEsol": 7.41, "RPBE": 6.83}, {"member": "I", "note": "In the lowest interstitial at least one of the host's atoms has left its own site, which may take a high barrier. The values assume that such an atom stays near, though it may go off altogether and leave the guest with a vacancy. That vacancy isn't a plain one: with the guest a host atom takes another element's site. Its own record lists a doubt.", "r²SCAN": 7.34, "r²SCAN+rVV10": 7.53, "PBEsol": 7.46, "RPBE": 6.79}], "agreement": {"margin": 0.03, "all methods": {"on_each_member's_sign": {"agree": 13, "disagree": 0}, "on_each_pair's_order": {"agree": 75, "disagree": 3}}, "r²SCAN+rVV10 against r²SCAN": {"on_each_member's_sign": {"agree": 13, "disagree": 0}, "on_each_pair's_order": {"agree": 77, "disagree": 0, "too_close_to_tell": 1}, "mean_difference": 0.118, "mean_absolute_difference_as_percent_of_the_mean_size": 2.7, "mean_absolute_difference_in_changes_between_members_as_percent_of_their_mean_size": 2.6}, "PBEsol against r²SCAN": {"on_each_member's_sign": {"agree": 13, "disagree": 0}, "on_each_pair's_order": {"agree": 76, "disagree": 1, "too_close_to_tell": 1}, "mean_difference": 0.0846, "mean_absolute_difference_as_percent_of_the_mean_size": 2.6, "mean_absolute_difference_in_changes_between_members_as_percent_of_their_mean_size": 4.9}, "RPBE against r²SCAN": {"on_each_member's_sign": {"agree": 13, "disagree": 0}, "on_each_pair's_order": {"agree": 76, "disagree": 1, "too_close_to_tell": 1}, "mean_difference": -0.261, "mean_absolute_difference_as_percent_of_the_mean_size": 5.9, "mean_absolute_difference_in_changes_between_members_as_percent_of_their_mean_size": 7.1}}}]}